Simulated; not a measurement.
{"subject": "Diffusion of N along the Σ5 (310)[001] symmetric tilt boundary of Mo (bcc)", "series": ["Solutes and the host's own atoms diffusing along the Σ5 (310)[001] symmetric tilt boundary of Mo (bcc), in which the moving element changes", "Diffusion of N along grain boundaries of Mo (bcc), in which the boundary changes", "Diffusion of N along the Σ5 (310)[001] symmetric tilt boundary of metals, in which the host changes"], "method": "Plane-wave PAW r²SCAN, at a cutoff of 510 eV, with no spin–orbit coupling, zero-point energy, tunnelling or entropy. The periodic cell has 130 sites and one defect, 9.3 Å from its images. Its size is fixed, as are the atoms at its second boundary, 13.2 Å away. The perfect crystal's cell has 128 sites, and meshes that are about as dense. A learned potential proposed the defect's forms and the hops between them, some of several atoms at once, within about 4.5 Å of the boundary. An optimiser of ours then relaxed on r²SCAN's forces the forms that might be lowest, and the forms and saddles of the lowest routes, aiming at 0.03 eV/Å, on 5 k-points and with a Gaussian smearing of 0.25 eV. Those runs had no spin. Hops in which atoms pass from site to site in a ring round the cell were left out. Each relaxed hop was traced from end to end, in steps that move no atom by more than about 1 Å, so a short one may have no points but its ends and its top. No frequencies were calculated. Each energy is a single point on 26 k-points, with a search for lower electronic states, extrapolated from a smearing of 0.15 eV. There the program solves a few k-points and interpolates to the rest, and the search's trials take a coarser mesh. The other methods are such single points on r²SCAN's deciding structures, on 26 k-points, scaled to their own volume of Mo: PBEsol (480 eV, lengths × 0.9932) and RPBE (480 eV, lengths × 1.008). Lengths, charges and moments are r²SCAN's. A route is a chain of hops that carries N on without end, at least partly along the named direction, and its migration barrier is its highest point over that defect's lowest form. Each activation energy counts from the lowest state in its own cell, so where the boundary binds the mover it can have a higher one than the crystal and still carry more. An activation energy adds the cost of forming that defect from the lowest state of N in the same cell, with the host's atoms taken from or given to the perfect crystal. N was made to travel only as an interstitial.", "known_errors": "In random cases without a gap, a second search, twice as hard and on another potential, changed the easiest direction's value by 0.03 eV on average (2% of the mean value), and by over 0.1 eV in 4 of 32, and the other direction's by 0.02 eV on average (1% of the mean value), and by over 0.1 eV in 3 of 32. In tests, mostly of metals' grain boundaries, a new search in a cell of about twice the area changed the easiest direction's value by 0.15 eV on average (8% of the mean value), and by over 0.1 eV in 7 of 12, and the other direction's by 0.13 eV on average (6% of the mean value), and by over 0.1 eV in 3 of 11. One ordered boundary or interface at 0 K isn't a real one, which is more disordered and has many routes.", "lab_check": "This sort missed its lab check, of activation energies in metals. Differences between guests in one metal were off by 0.41 eV, or 148% of their measured size. Differences between metals' self-diffusion were off by 0.50 eV, or 54% of their measured size. Most guests' measurements are of the triple product, which includes segregation, and were compared with the route's top over the guest in the perfect crystal. The median of three of our higher-energy boundaries stood for a polycrystal. Each was taken in its easiest direction, though a real polycrystal needs the harder ones too.", "clean_boundary": {"method": "r²SCAN", "crystal": "bcc", "sigma": 5, "disorientation_deg": 36.87, "energy_J_m2": 1.835, "excess_volume_A": 0.24, "work_of_separation_J_m2": 4.91, "roomiest_hole_radius_A": 2.19, "roomiest_hole_radius_in_the_bulk_A": 1.76, "repeat_in_coincidence_cells": 1, "found_by": "A search of 1,734 trials on interatomic potentials, ranked by the learned PET-MAD, varied the grains' slide, the boundary's number of atoms and its repeat, at the crystal's composition. r²SCAN relaxed the lowest candidates, and this is the lowest of those that ended soundly, or the simplest that ties with it."}, "in_the_perfect_crystal": [{"defect": "N on a site", "searched": {"PET-MAD": {"starts": 5, "forms": 1}, "r²SCAN": {"forms": 1}}, "forms": [{"form": "A", "N": {"neighbours_A": {"Mo": [2.03, 2.12, 2.12, 2.12, 2.12]}, "next_atom_beyond_those_A": 3.45, "Voronoi_volume_A3": 12.8, "from_the_nearest_Mo_site_A": 1.37, "Bader_charge_e": -1.41}, "over_the_lowest_form_eV": {"r²SCAN": 0.0}}], "lowest_form_over_the_lowest_state_of_N_here_eV": {"r²SCAN": 1.05, "PBEsol": 0.96, "RPBE": 0.87}}, {"defect": "N as an interstitial", "searched": {"PET-MAD": {"starts": 18, "forms": 1, "paths": 10}, "r²SCAN": {"forms": 1, "paths": 1}}, "forms": [{"form": "A", "N": {"neighbours_A": {"Mo": [1.93, 1.93, 2.19, 2.19, 2.19, 2.19]}, "next_atom_beyond_those_A": 3.54, "Voronoi_volume_A3": 9.2, "Bader_charge_e": -1.54}, "over_the_lowest_form_eV": {"r²SCAN": 0.0}}], "lowest_form_over_the_lowest_state_of_N_here_eV": {"r²SCAN": 0.0, "PBEsol": 0.0, "RPBE": 0.0}, "main_hops": [{"hop": 1, "between_forms": ["A", "A"], "atoms_that_move_A": [["N", 1.57]], "N_at_the_top": {"neighbours_A": {"Mo": [1.95, 1.95, 1.95, 1.95]}, "next_atom_beyond_those_A": 2.87, "Voronoi_volume_A3": 10.0, "Bader_charge_e": -1.44}, "top_over_its_two_ends_eV": {"r²SCAN": [0.79, 0.79]}, "top_over_the_lowest_form_eV": {"r²SCAN": 0.79}}], "lowest_route_in_any_direction": {"hops_in_a_repeat": 2, "repeat_A": 3.15, "highest_hop": 1, "migration_barrier_eV": {"r²SCAN": 0.79, "PBEsol": 0.79, "RPBE": 0.68}}}], "at_the_boundary": [{"defect": "N on a site", "searched": {"PET-MAD": {"starts": 21, "forms": 6}, "r²SCAN": {"forms": 3}}, "forms": [{"form": "A", "N": {"height_A": 0.74, "neighbours_A": {"Mo": [2.05, 2.11, 2.17, 2.26, 2.27, 2.43]}, "next_atom_beyond_those_A": 3.49, "Voronoi_volume_A3": 12.1, "from_the_nearest_Mo_site_A": 1.24, "Bader_charge_e": -1.45}, "over_the_lowest_form_eV": {"r²SCAN": 0.0}}], "lowest_form_over_the_lowest_state_of_N_here_eV": {"r²SCAN": 1.82, "PBEsol": 1.81, "RPBE": 1.66}}, {"defect": "N as an interstitial", "searched": {"PET-MAD": {"starts": 84, "forms": 18, "paths": 209}, "r²SCAN": {"forms": 4, "paths": 5, "further_tops_looked_at": 7}}, "forms": [{"form": "A", "N": {"height_A": 0.0, "neighbours_A": {"Mo": [2.11, 2.11, 2.2, 2.2, 2.25, 2.25]}, "next_atom_beyond_those_A": 2.84, "Voronoi_volume_A3": 10.2, "Bader_charge_e": -1.5}, "over_the_lowest_form_eV": {"r²SCAN": 0.0}}, {"form": "B", "N": {"height_A": 0.0, "neighbours_A": {"Mo": [1.97, 1.97, 1.99, 2.14, 2.14]}, "next_atom_beyond_those_A": 3.18, "Voronoi_volume_A3": 10.6, "Bader_charge_e": -1.43}, "over_the_lowest_form_eV": {"r²SCAN": 0.57}}, {"form": "C", "N": {"height_A": 0.0, "neighbours_A": {"Mo": [1.96, 1.96, 2.24, 2.24, 2.36, 2.37]}, "next_atom_beyond_those_A": 3.5, "Voronoi_volume_A3": 11.0, "Bader_charge_e": -1.46}, "over_the_lowest_form_eV": {"r²SCAN": 0.65}}, {"form": "D", "N": {"height_A": 1.03, "neighbours_A": {"Mo": [1.97, 1.98, 2.17, 2.29, 2.3, 2.31]}, "next_atom_beyond_those_A": 3.38, "Voronoi_volume_A3": 10.9, "Bader_charge_e": -1.46}, "over_the_lowest_form_eV": {"r²SCAN": 0.98}}], "lowest_form_over_the_lowest_state_of_N_here_eV": {"r²SCAN": 0.0, "PBEsol": 0.0, "RPBE": 0.0}, "main_hops": [{"hop": 1, "between_forms": ["A", "C"], "atoms_that_move_A": [["N", 1.59]], "N_at_the_top": {"height_A": 0.0, "neighbours_A": {"Mo": [1.94, 1.94, 2.18, 2.18]}, "next_atom_beyond_those_A": 2.82, "Voronoi_volume_A3": 11.5, "Bader_charge_e": -1.38}, "top_over_its_two_ends_eV": {"r²SCAN": [0.97, 0.32]}, "top_over_the_lowest_form_eV": {"r²SCAN": 0.97}}, {"hop": 2, "between_forms": ["C", "D"], "atoms_that_move_A": [["N", 2.34]], "N_at_the_top": {"height_A": 0.66, "neighbours_A": {"Mo": [2.02, 2.03, 2.14, 2.21, 2.22]}, "next_atom_beyond_those_A": 2.61, "Voronoi_volume_A3": 10.7, "Bader_charge_e": -1.47}, "top_over_its_two_ends_eV": {"r²SCAN": [0.4, 0.07]}, "top_over_the_lowest_form_eV": {"r²SCAN": 1.05}}, {"hop": 3, "between_forms": ["B", "D"], "atoms_that_move_A": [["N", 1.15]], "N_at_the_top": {"height_A": 0.51, "neighbours_A": {"Mo": [2.0, 2.01, 2.04, 2.12, 2.44]}, "next_atom_beyond_those_A": 2.84, "Voronoi_volume_A3": 11.1, "Bader_charge_e": -1.41}, "top_over_its_two_ends_eV": {"r²SCAN": [0.63, 0.22]}, "top_over_the_lowest_form_eV": {"r²SCAN": 1.2}}, {"hop": 4, "between_forms": ["A", "B"], "atoms_that_move_A": [["N", 1.81]], "N_at_the_top": {"height_A": 0.0, "neighbours_A": {"Mo": [2.01, 2.01, 2.22, 2.22]}, "next_atom_beyond_those_A": 2.55, "Voronoi_volume_A3": 10.8, "Bader_charge_e": -1.42}, "top_over_its_two_ends_eV": {"r²SCAN": [1.24, 0.67]}, "top_over_the_lowest_form_eV": {"r²SCAN": 1.24}}], "lowest_route_along_[001]": {"hops_in_a_repeat": 4, "repeat_A": {"[001]": 3.15, "[1-30]": 0.0}, "highest_hop": 3, "migration_barrier_eV": {"r²SCAN": 1.2, "PBEsol": 1.18, "RPBE": 1.03}}, "lowest_route_along_[1-30]": {"hops_in_a_repeat": 4, "repeat_A": {"[001]": 1.58, "[1-30]": 4.98}, "highest_hop": 4, "migration_barrier_eV": {"r²SCAN": 1.24, "PBEsol": 1.23, "RPBE": 1.12}}}], "result": {"in the perfect crystal": {"carried_in_r²SCAN_by": "N as an interstitial", "activation_energy_eV": {"r²SCAN": 0.79, "PBEsol": 0.79, "RPBE": 0.68}}, "along [001]": {"carried_in_r²SCAN_by": "N as an interstitial", "activation_energy_eV": {"r²SCAN": 1.2, "PBEsol": 1.18, "RPBE": 1.03}}, "along [1-30]": {"carried_in_r²SCAN_by": "N as an interstitial", "activation_energy_eV": {"r²SCAN": 1.24, "PBEsol": 1.23, "RPBE": 1.12}}, "segregation_energy_eV_negative_if_bound": {"r²SCAN": -1.88, "PBEsol": -1.89, "RPBE": -1.7}, "easiest_top_over_the_lowest_state_in_the_perfect_crystal_eV": {"r²SCAN": -0.68, "PBEsol": -0.72, "RPBE": -0.67}, "easiest_direction_less_the_perfect_crystal_eV": {"r²SCAN": 0.41, "PBEsol": 0.39, "RPBE": 0.34}, "agreement": "The methods agree on the sign. In r²SCAN, PBEsol and RPBE the activation energy is higher along the boundary. They span 0.07 eV, or 17% of the largest.", "with_the_segregation_energy_counted": {"about": "That difference plus the segregation energy is the change in the activation energy of the flux of N, while it's dilute and in equilibrium with the perfect crystal. A strongly bound one soon fills its sites, and then gains less.", "easiest_direction_less_the_perfect_crystal_eV": {"r²SCAN": -1.47, "PBEsol": -1.51, "RPBE": -1.35}, "agreement": "The methods agree on the sign. In r²SCAN, PBEsol and RPBE that flux has a lower activation energy along the boundary. They span 0.16 eV, or 11% of the largest."}, "log10_rates": {"about": "The common logarithm of (kT/h) exp(−E/kT), per second, with that activation energy as E. The prefactor is assumed, and entropies and correlation are left out, so it may be off by a few powers of ten.", "at_100_C": {"easiest direction": {"r²SCAN": -3.3, "PBEsol": -3.0, "RPBE": -1.0, "spread": 2.3}, "perfect crystal": {"r²SCAN": 2.2, "PBEsol": 2.2, "RPBE": 3.7, "spread": 1.5}}, "at_400_C": {"easiest direction": {"r²SCAN": 4.2, "PBEsol": 4.3, "RPBE": 5.4, "spread": 1.2}, "perfect crystal": {"r²SCAN": 7.2, "PBEsol": 7.2, "RPBE": 8.1, "spread": 0.9}}}}, "structures": {"of": "N as an interstitial, at the boundary, relaxed in r²SCAN", "cell_A": [[7.8769, 4.9818, 0.0], [-7.8769, 4.9818, 0.0], [0.0, 0.0, 26.3914]], "boundary_at_z_A": 13.2, "symbols": "Mo Mo Mo Mo Mo Mo Mo Mo Mo Mo Mo Mo Mo Mo Mo Mo Mo Mo Mo Mo Mo Mo Mo Mo Mo Mo Mo Mo Mo Mo Mo Mo Mo Mo Mo Mo Mo Mo Mo Mo Mo Mo Mo Mo Mo Mo Mo Mo Mo Mo Mo Mo Mo Mo Mo Mo Mo Mo Mo Mo Mo Mo Mo Mo Mo Mo Mo Mo Mo Mo Mo Mo Mo Mo Mo Mo Mo Mo Mo Mo Mo Mo Mo Mo Mo Mo Mo Mo Mo Mo Mo Mo Mo Mo Mo Mo Mo Mo Mo Mo Mo Mo Mo Mo Mo Mo Mo Mo Mo Mo Mo Mo Mo Mo Mo Mo Mo Mo Mo Mo Mo Mo Mo Mo Mo Mo Mo Mo Mo Mo N", "lowest_form_A": [[-3.15, 9.43, 0.0], [-3.57, 6.48, 1.19], [-2.73, 6.48, 25.2], [0.0, 9.43, 0.0], [-0.42, 6.48, 1.19], [0.42, 6.48, 25.2], [1.58, 4.44, 0.0], [1.15, 1.5, 1.19], [2.0, 1.5, 25.2], [3.15, 9.43, 0.0], [2.73, 6.48, 1.19], [3.57, 6.48, 25.2], [6.3, 9.43, 0.0], [5.88, 6.48, 1.19], [6.72, 6.48, 25.2], [-1.89, 8.48, 2.11], [-1.91, 5.47, 3.11], [-3.48, 7.48, 4.11], [-1.9, 9.46, 5.09], [-1.9, 6.47, 6.09], [-3.48, 8.47, 7.1], [-3.48, 5.48, 8.08], [-1.9, 7.48, 9.07], [-0.33, 9.47, 10.08], [-3.45, 6.44, 11.02], [-2.01, 8.44, 12.05], [-1.52, 5.6, 13.23], [-1.14, 8.51, 14.44], [-2.85, 6.44, 15.37], [-2.83, 9.48, 16.32], [-1.25, 7.46, 17.33], [-2.82, 5.48, 18.31], [-2.82, 8.47, 19.3], [-1.25, 6.47, 20.3], [-1.25, 9.46, 21.3], [-2.82, 7.48, 22.28], [-4.39, 5.47, 23.28], [-1.26, 8.48, 24.28], [1.26, 8.48, 2.11], [1.24, 5.47, 3.11], [-0.33, 7.48, 4.11], [1.25, 9.46, 5.1], [1.25, 6.47, 6.08], [-0.33, 8.47, 7.09], [-0.33, 5.48, 8.07], [1.25, 7.46, 9.06], [2.81, 9.47, 10.08], [-0.3, 6.45, 11.04], [1.14, 8.46, 12.02], [1.59, 5.52, 13.2], [2.0, 8.45, 14.41], [0.3, 6.46, 15.31], [0.33, 9.47, 16.31], [1.9, 7.46, 17.32], [0.33, 5.48, 18.3], [0.33, 8.47, 19.3], [1.9, 6.47, 20.31], [1.91, 9.46, 21.3], [0.33, 7.48, 22.28], [-1.24, 5.47, 23.29], [1.89, 8.48, 24.28], [2.83, 3.5, 2.11], [2.81, 0.49, 3.1], [1.25, 2.5, 4.11], [2.82, 4.48, 5.1], [2.82, 1.49, 6.09], [1.24, 3.49, 7.09], [1.24, 0.5, 8.09], [2.83, 2.48, 9.06], [4.4, 4.49, 10.07], [1.27, 1.48, 11.08], [2.71, 3.53, 11.95], [3.1, 0.61, 13.16], [3.59, 3.45, 14.34], [1.88, 1.47, 15.35], [1.91, 4.49, 16.31], [3.47, 2.49, 17.32], [1.91, 0.5, 18.32], [1.9, 3.49, 19.3], [3.48, 1.49, 20.3], [3.48, 4.48, 21.3], [1.91, 2.5, 22.28], [0.34, 0.49, 23.28], [3.47, 3.5, 24.28], [4.41, 8.48, 2.11], [4.39, 5.47, 3.11], [2.82, 7.48, 4.11], [4.4, 9.46, 5.1], [4.4, 6.47, 6.09], [2.82, 8.47, 7.09], [2.82, 5.48, 8.09], [4.4, 7.47, 9.07], [5.97, 9.47, 10.09], [2.84, 6.48, 11.07], [4.3, 8.46, 12.0], [4.73, 5.58, 13.2], [5.16, 8.46, 14.4], [3.46, 6.46, 15.32], [3.49, 9.47, 16.3], [5.05, 7.47, 17.32], [3.48, 5.48, 18.3], [3.48, 8.47, 19.29], [5.06, 6.47, 20.3], [5.06, 9.46, 21.3], [3.48, 7.48, 22.28], [1.91, 5.47, 23.28], [5.04, 8.48, 24.28], [7.56, 8.48, 2.11], [7.54, 5.47, 3.11], [5.97, 7.48, 4.11], [7.55, 9.46, 5.09], [7.55, 6.47, 6.09], [5.97, 8.47, 7.1], [5.98, 5.48, 8.09], [7.55, 7.46, 9.07], [9.12, 9.47, 10.08], [5.99, 6.46, 11.07], [7.46, 8.45, 11.99], [7.86, 5.52, 13.18], [8.32, 8.46, 14.38], [6.62, 6.48, 15.32], [6.64, 9.47, 16.31], [8.2, 7.46, 17.33], [6.63, 5.48, 18.31], [6.63, 8.47, 19.3], [8.2, 6.47, 20.31], [8.21, 9.46, 21.29], [6.63, 7.48, 22.28], [5.06, 5.47, 23.28], [8.19, 8.48, 24.28], [-3.15, 6.94, 13.2]], "top_of_the_easiest_route_A": [[-3.15, 9.43, 0.0], [-3.57, 6.48, 1.19], [-2.73, 6.48, 25.2], [0.0, 9.43, 0.0], [-0.42, 6.48, 1.19], [0.42, 6.48, 25.2], [1.58, 4.44, 0.0], [1.15, 1.5, 1.19], [2.0, 1.5, 25.2], [3.15, 9.43, 0.0], [2.73, 6.48, 1.19], [3.57, 6.48, 25.2], [6.3, 9.43, 0.0], [5.88, 6.48, 1.19], [6.72, 6.48, 25.2], [-1.89, 8.48, 2.11], [-1.9, 5.46, 3.1], [-3.47, 7.47, 4.11], [-1.89, 9.46, 5.09], [-1.89, 6.46, 6.08], [-3.46, 8.46, 7.08], [-3.45, 5.47, 8.08], [-1.87, 7.45, 9.06], [-0.3, 9.45, 10.07], [-3.42, 6.43, 11.06], [-1.96, 8.47, 11.98], [-1.59, 5.51, 13.2], [-1.12, 8.45, 14.38], [-2.85, 6.45, 15.34], [-2.81, 9.48, 16.35], [-1.27, 7.48, 17.34], [-2.85, 5.5, 18.33], [-2.84, 8.48, 19.31], [-1.26, 6.48, 20.32], [-1.26, 9.47, 21.3], [-2.83, 7.48, 22.28], [-4.4, 5.48, 23.29], [-1.26, 8.48, 24.29], [1.26, 8.48, 2.11], [1.25, 5.46, 3.1], [-0.32, 7.47, 4.11], [1.26, 9.46, 5.09], [1.26, 6.46, 6.08], [-0.31, 8.46, 7.09], [-0.3, 5.47, 8.09], [1.27, 7.44, 9.07], [2.85, 9.45, 10.07], [-0.28, 6.43, 11.09], [1.18, 8.43, 11.99], [1.58, 5.5, 13.26], [1.97, 8.46, 14.4], [0.29, 6.46, 15.34], [0.32, 9.5, 16.31], [1.88, 7.48, 17.32], [0.31, 5.49, 18.32], [0.31, 8.49, 19.3], [1.89, 6.48, 20.31], [1.89, 9.47, 21.3], [0.32, 7.49, 22.28], [-1.25, 5.47, 23.29], [1.89, 8.48, 24.29], [2.84, 3.5, 2.11], [2.82, 0.48, 3.1], [1.26, 2.49, 4.11], [2.84, 4.47, 5.09], [2.84, 1.48, 6.08], [1.27, 3.48, 7.09], [1.27, 0.48, 8.08], [2.86, 2.46, 9.04], [4.43, 4.49, 10.04], [1.3, 1.44, 11.05], [2.83, 3.43, 11.88], [3.15, 0.51, 13.17], [3.79, 3.48, 14.35], [1.84, 1.57, 15.26], [1.88, 4.52, 16.36], [3.44, 2.52, 17.3], [1.88, 0.52, 18.29], [1.88, 3.5, 19.31], [3.46, 1.5, 20.3], [3.47, 4.49, 21.3], [1.89, 2.5, 22.28], [0.33, 0.49, 23.29], [3.46, 3.5, 24.29], [4.41, 8.48, 2.11], [4.4, 5.46, 3.1], [2.83, 7.47, 4.11], [4.41, 9.45, 5.09], [4.41, 6.46, 6.08], [2.84, 8.46, 7.09], [2.84, 5.47, 8.08], [4.43, 7.46, 9.06], [6.01, 9.45, 10.09], [2.86, 6.44, 11.08], [4.31, 8.46, 12.0], [4.77, 5.57, 13.15], [5.05, 8.46, 14.42], [3.43, 6.45, 15.32], [3.43, 9.5, 16.32], [5.01, 7.47, 17.34], [3.45, 5.49, 18.31], [3.45, 8.48, 19.3], [5.03, 6.48, 20.31], [5.04, 9.47, 21.31], [3.47, 7.49, 22.28], [1.9, 5.47, 23.29], [5.04, 8.48, 24.29], [7.56, 8.48, 2.11], [7.55, 5.46, 3.1], [5.98, 7.47, 4.11], [7.56, 9.46, 5.09], [7.57, 6.46, 6.08], [5.99, 8.46, 7.09], [6.0, 5.47, 8.08], [7.58, 7.45, 9.05], [9.15, 9.45, 10.07], [6.03, 6.46, 11.06], [7.51, 8.4, 11.98], [7.88, 5.51, 13.2], [7.95, 8.51, 14.52], [6.57, 6.45, 15.33], [6.55, 9.51, 16.4], [8.17, 7.49, 17.33], [6.61, 5.5, 18.32], [6.61, 8.48, 19.32], [8.19, 6.48, 20.31], [8.19, 9.47, 21.3], [6.62, 7.48, 22.29], [5.05, 5.47, 23.29], [8.19, 8.48, 24.29], [1.9, 3.44, 13.7]]}, "run_times": ["search for forms and paths on the learned potential PET-MAD, 12 runs (128 to 131 atoms): 2 to 582 s each on 8 vCPUs (AMD EPYC, AMD EPYC 9755, Intel Xeon).", "search for forms and paths on the learned potential PET-MAD, 2 runs (130 to 131 atoms): 13 to 1,274 s each on 16 vCPUs (Intel Xeon, Intel Xeon 6975P-C).", "r²SCAN relaxations of forms, paths and saddles in the DFT code, 17 runs (128 to 131 atoms): 330 to 3,339 s each on 8 vCPUs (AMD EPYC, Intel Xeon).", "force constants on the learned potential PET-MAD, from which DFT's optimiser starts (130 atoms): 44 s on 8 vCPUs (AMD EPYC 9755).", "r²SCAN relaxations of forms, paths and saddles in the DFT code (130 atoms): 18 s on one H100.", "r²SCAN single point, with a search for lower electronic states, in the DFT code, 12 runs (128 to 131 atoms): 36 to 70 s each on one H100.", "PBEsol stresses of the perfect crystal, for its lattice, in the DFT code (1 atoms): 5 s on 16 vCPUs (AMD EPYC).", "PBEsol single point, with a search for lower electronic states, in the DFT code, 8 runs (128 to 131 atoms): 24 to 46 s each on one H100.", "RPBE stresses of the perfect crystal, for its lattice, in the DFT code (1 atoms): 4 s on 16 vCPUs (AMD EPYC).", "RPBE single point, with a search for lower electronic states, in the DFT code, 8 runs (128 to 131 atoms): 18 to 36 s each on one H100.", "r²SCAN relaxations of forms, paths and saddles in the DFT code, in which at least one calculation stopped for want of memory, 2 runs: 1,314 to 1,909 s each on 8 vCPUs (Intel Xeon).", "r²SCAN relaxations of forms, paths and saddles in the DFT code, 2 runs (131 atoms): 1,006 to 1,050 s each on 16 vCPUs (Intel Xeon).", "r²SCAN single point, with a search for lower electronic states, in the DFT code (130 atoms): 46 s on one H200.", "r²SCAN single point, with a search for lower electronic states, in the DFT code (128 atoms): 387 s on 16 vCPUs (AMD EPYC).", "PBEsol single point, with a search for lower electronic states, in the DFT code (128 atoms): 217 s on 16 vCPUs (AMD EPYC).", "RPBE single point, with a search for lower electronic states, in the DFT code (128 atoms): 160 s on 16 vCPUs (AMD EPYC)."]}